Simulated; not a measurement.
{"material": "Fm-3m NdTe(100) on F-43m InAs(110)", "family": "metals on semiconductors and insulators", "design": {"substrate": "InAs", "film": "NdTe", "fit": 1}, "method": "One abrupt interface between two stoichiometric slabs in vacuum, at 0 K, with the film strained to the substrate. Indices are on the axes of each space group's standard setting. Each crystal was relaxed beforehand in r²SCAN+rVV10 in VASP. The learned potential PET-MAD ranked its faces and endings, and with D3 chose the arrangement, and but for magnetic metals and some other magnets set the film's thinning and inner displacements and each slab's far face, which DFT holds as they are. r²SCAN+rVV10 in our DFT code (PAW, 480 eV, dipole correction) relaxed up to 6 Å on each side of the interface, and the same atoms of each slab alone, for up to three pairs of endings. The values are those of the pair with the highest work of separation less the cost of its two cuts, which is the potential's less what the bare slabs gain in DFT. Band edges are those of the unstrained bulk crystals in HSE06, plus any spin–orbit shift from r²SCAN in VASP, lined up by the atoms' potentials in each slab's middle, and followed to the interface along any field there.", "check_against_measurements": {"summary": "The barriers were compared with published measurements on 249 pairs, whatever face was measured and with a pair's two barriers related by its measured gap, and were 0.45 eV off for electrons and 0.53 for holes (root mean square), with the largest misses on wide gaps. Their differences between two substrates under one metal beat predicting none, though for electrons only narrowly without the gaps of over 5 eV, but those between two metals on one substrate didn't: they were 0.44 eV off against 0.38, though 70% of those measured at 0.2 eV or more had the right sign. The works were compared with those of 62 pairs, mostly from liquid drops on ceramics or glass and then raised by 28% (the median by which the solid metals' calculated surface energies exceed their liquids' measured surface tensions), and were 0.76 J/m² too high on average, most of all on nitrides, SiC and diamond, and their differences were worse than predicting none (1.04 against 0.54 J/m²). The dipole is unchecked. Where two metals' barriers were calculated to differ by 0.65 eV or more, the measured difference was typically a third of that, so a ranking of metals is the calculation's, and may not hold in real contacts. The 25 electron barriers that were calculated at 0.6 eV or less, with 1.5 eV or more for holes, were 0.5 eV too low on average. About a fifth of the library was added after this comparison: most of its magnets, ordered alloys and semimetals, every crystal of over 24 atoms, and those with Pr, Nd or a noble gas. Eleven electron barriers with those metals, seven of them Cr's, were then 0.77 eV off, or 0.43 without Cr on BN, which was 2.2 eV too low. Three more were stopped unfinished.", "properties": {"electron barrier": {"bar": "missed, with an error in a change of substrate of 0.63 eV, against a bar of 0.40 and 1.31 for predicting no change", "least_change_taken_as_resolved": "0.65 eV"}, "hole barrier": {"bar": "missed, with an error in a change of substrate of 0.80 eV, against a bar of 0.40 and 1.71 for predicting no change", "least_change_taken_as_resolved": "0.8 eV"}}, "failed": {"a barrier's change between two metals on one substrate": "an error of 0.44 eV, against a bar of 0.40 and 0.38 for predicting no change", "work of separation": "an error in a change of 1.04 J/m², against a bar of 0.45 and 0.54 for predicting no change"}}, "known_limit": "Against measurements of liquid metals on crystals with a gap, this method's works of separation did worse than predicting no change. They are those of ideal, clean faces, and can be many times the measured ones, above all on diamond, SiC and nitrides. Our DFT code often warns that a k-mesh, which is shifted off Γ, lacks the crystal's symmetry. For 107 bulk crystals with that warning, the HSE06 gaps were within 0.1 eV of VASP's. Its effect on the slabs is untested.", "warnings": ["The 4f electrons of Nd are held in the core, as for a trivalent atom, by pslibrary's PAW files with an added f projector that was set by agreement with VASP.", "Nothing tests how far the two crystals would react in time, or whether this interface could be grown. Other faces, endings or oxygen contents can give very different values."], "caution": "Some of these results are doubtful; see the notes after them.", "substrate": {"formula": "InAs", "space_group": "F-43m", "lattice_lengths_A": [6.088, 6.088, 6.088], "face": "(110)", "cells_in_the_ending": 1, "outer_planes_before_relaxing": "InAs, InAs at 2.2 Å", "on_the_relaxed_bare_face": "each element's outermost atom lies at a depth of 0.0 Å for As and 0.7 Å for In", "hse06_gap_eV": 0.29, "r2scan_rvv10_gap_without_spin_orbit_coupling_eV": 0.12, "spin_orbit_coupling_included": true, "bare_ionisation_energy_eV": 5.13, "bare_electron_affinity_eV": 4.83}, "film": {"formula": "NdTe", "space_group": "Fm-3m", "lattice_lengths_A": [6.339, 6.339, 6.339], "face": "(100)", "cells_in_the_ending": 1, "outer_planes_before_relaxing": "NdTe, NdTe at 3.2 Å", "on_the_relaxed_bare_face": "each element's outermost atom lies at a depth of 0.0 Å for Te and 0.6 Å for Nd", "note": "The lattice lengths are the unstrained crystal's, and the bare levels the strained film's.", "bare_work_function_eV": 3.23}, "fit": "4 cells of NdTe(100) on 3 of InAs(110), with [001] along [001], in 78.6 Å² and 98 atoms; the film is strained by +1.9% and −4.0% in the plane and +0.5% along its normal", "values": {"electron_barrier_eV": -0.63, "hole_barrier_eV": 0.92, "work_of_separation_J_per_m2": 0.86, "shortest_distance_across_A": 2.94, "interface_dipole_eV": -0.98}, "standard_errors": {"electron_barrier_eV": 0.63, "hole_barrier_eV": 0.63, "interface_dipole_eV": 0.63}, "definitions": {"electron_barrier_eV": "The substrate's conduction edge less the Fermi level.", "hole_barrier_eV": "The Fermi level less the substrate's valence edge.", "work_of_separation_J_per_m2": "The energy to part the interface into two relaxed slabs, with the film still strained.", "shortest_distance_across_A": "The shortest distance between an atom of the substrate and one of the film.", "interface_dipole_eV": "How far joining raises the film's levels against the substrate's, from where a common vacuum level puts them.", "standard_errors": "Rough allowances for tied endings, a field in a slab, charge in r²SCAN's bands or a semimetal's gap on the k-mesh. They aren't statistical, and leave out the method's own error."}, "search": ["the learned potential PET-MAD, with D3's dispersion, relaxed 32 placings, and has a work of separation of 0.97 J/m² for this one", "InAs ends, before relaxing and in one cell of its face, in InAs, InAs at 2.2 Å", "NdTe ends, before relaxing and in one cell of its face, in NdTe, NdTe at 3.2 Å", "the potential has no spin, and was given La in place of Nd"], "other_endings": [], "bonding": "shortest distance across 2.94 Å (Nd–As, the film's atom first); contacts within 1.17 times their covalent radii and 0.7 Å of both atoms' shortest: Nd–As 6.4 per nm² at 2.94–3.11 Å, Nd–In 3.8 per nm² at 3.14–3.70 Å", "structure": {"cell_A": [[0.0, 6.088, 0.0], [-12.914, 0.0, 0.0], [0.0, 0.0, 50.4]], "symbols": "In As In As In As In As In As In As In As In As In As In As In As In As In As In As In As In As In As In As In As In As In As In As In As In As In As In As In As In As In As In As In As In As In As Nd Te Nd Te Nd Te Nd Te Nd Te Nd Te Nd Te Nd Te Nd Te Nd Te Nd Te Nd Te Nd Te Nd Te Nd Te Nd Te", "substrate_atoms": 66, "positions_from_the_learned_potential_A": [[-8.61, 0.43, 8.41], [-6.45, 1.72, 7.68], [-6.45, 3.03, 9.99], [-8.6, 4.55, 10.11], [-8.61, 0.02, 12.26], [-6.45, 1.55, 12.2], [-6.46, 3.04, 14.38], [-8.61, 4.57, 14.38], [-4.3, 6.09, 16.53], [-6.46, 1.52, 16.53], [-6.46, 3.04, 18.69], [-4.3, 4.57, 18.69], [-8.61, 0.0, 20.84], [-6.46, 1.52, 20.84], [-6.46, 3.04, 22.99], [-8.61, 4.57, 22.99], [-8.6, 0.06, 25.06], [-6.42, 1.53, 25.19], [-6.65, 3.03, 27.34], [-8.67, 4.67, 27.21], [-8.99, 5.86, 29.54], [-6.51, 1.59, 29.62], [-4.3, 0.43, 8.41], [-2.15, 1.72, 7.68], [-2.14, 3.03, 9.99], [-4.3, 4.55, 10.11], [-4.3, 0.02, 12.26], [-2.15, 1.55, 12.2], [-2.15, 3.04, 14.38], [-4.3, 4.57, 14.38], [-0.0, 6.09, 16.53], [-2.15, 1.52, 16.53], [-2.15, 3.04, 18.69], [-0.0, 4.57, 18.69], [-4.3, 0.0, 20.84], [-2.15, 1.52, 20.84], [-2.15, 3.04, 22.99], [-4.3, 4.57, 22.99], [-4.31, 6.02, 25.2], [-2.2, 1.53, 25.19], [-1.98, 3.04, 27.33], [-4.32, 4.37, 27.44], [-4.31, 0.32, 29.01], [-2.11, 1.6, 29.6], [-12.91, 0.43, 8.41], [-10.76, 1.72, 7.68], [-10.75, 3.03, 9.99], [-12.91, 4.55, 10.11], [-12.91, 0.02, 12.26], [-10.76, 1.55, 12.2], [-10.76, 3.04, 14.38], [0.0, 4.57, 14.38], [-8.61, 6.09, 16.53], [-10.76, 1.52, 16.53], [-10.76, 3.04, 18.69], [-8.61, 4.57, 18.69], [0.0, 0.0, 20.84], [-10.76, 1.52, 20.84], [-10.76, 3.04, 22.99], [0.0, 4.57, 22.99], [-0.02, 0.06, 25.06], [-10.77, 1.53, 25.1], [-10.77, 3.09, 27.19], [-12.87, 4.68, 27.2], [-12.56, 5.85, 29.54], [-10.78, 1.85, 29.46], [-10.78, 0.48, 42.21], [-10.78, 3.53, 42.72], [-10.77, 3.52, 39.34], [-10.77, 0.48, 39.11], [-10.77, 0.49, 36.01], [-10.77, 3.54, 35.93], [-10.78, 3.65, 31.83], [-10.78, 0.59, 32.91], [-4.32, 0.48, 42.21], [-4.32, 3.53, 42.72], [-4.32, 3.52, 39.34], [-4.32, 0.48, 39.11], [-4.31, 0.45, 35.93], [-4.31, 3.49, 35.98], [-4.32, 3.15, 31.09], [-4.32, 0.2, 32.62], [-1.09, 3.53, 42.21], [-1.09, 0.48, 42.72], [-1.09, 0.48, 39.34], [-1.09, 3.52, 39.11], [-1.1, 3.53, 35.97], [-1.09, 0.48, 35.86], [-1.08, 0.51, 32.31], [-1.14, 3.55, 32.77], [-7.55, 3.53, 42.21], [-7.55, 0.48, 42.72], [-7.55, 0.48, 39.34], [-7.54, 3.52, 39.11], [-7.54, 3.52, 35.97], [-7.53, 0.48, 35.86], [-7.56, 0.5, 32.32], [-7.48, 3.54, 32.77]], "relaxed_positions_A": [[-8.61, 0.43, 8.41], [-6.45, 1.72, 7.68], [-6.45, 3.03, 9.99], [-8.6, 4.55, 10.11], [-8.61, 0.02, 12.26], [-6.45, 1.55, 12.2], [-6.46, 3.04, 14.38], [-8.61, 4.57, 14.38], [-4.3, 6.09, 16.53], [-6.46, 1.52, 16.53], [-6.46, 3.04, 18.69], [-4.3, 4.57, 18.69], [-8.61, 0.0, 20.84], [-6.46, 1.52, 20.84], [-6.46, 3.04, 22.99], [-8.61, 4.57, 22.99], [-8.58, 0.05, 25.09], [-6.43, 1.56, 25.19], [-6.6, 3.02, 27.41], [-8.64, 4.67, 27.24], [-8.93, 5.93, 29.56], [-6.43, 1.64, 29.69], [-4.3, 0.43, 8.41], [-2.15, 1.72, 7.68], [-2.14, 3.03, 9.99], [-4.3, 4.55, 10.11], [-4.3, 0.02, 12.26], [-2.15, 1.55, 12.2], [-2.15, 3.04, 14.38], [-4.3, 4.57, 14.38], [0.0, 6.09, 16.53], [-2.15, 1.52, 16.53], [-2.15, 3.04, 18.69], [0.0, 4.57, 18.69], [-4.3, 0.0, 20.84], [-2.15, 1.52, 20.84], [-2.15, 3.04, 22.99], [-4.3, 4.57, 22.99], [-4.31, 6.06, 25.17], [-2.18, 1.56, 25.19], [-2.02, 3.02, 27.41], [-4.31, 4.41, 27.31], [-4.31, 0.26, 29.03], [-2.19, 1.64, 29.69], [-12.91, 0.43, 8.41], [-10.76, 1.72, 7.68], [-10.75, 3.03, 9.99], [-12.91, 4.55, 10.11], [-12.91, 0.02, 12.26], [-10.76, 1.55, 12.2], [-10.76, 3.04, 14.38], [0.0, 4.57, 14.38], [-8.61, 6.09, 16.53], [-10.76, 1.52, 16.53], [-10.76, 3.04, 18.69], [-8.61, 4.57, 18.69], [0.0, 0.0, 20.84], [-10.76, 1.52, 20.84], [-10.76, 3.04, 22.99], [0.0, 4.57, 22.99], [-0.04, 0.05, 25.09], [-10.76, 1.52, 25.11], [-10.77, 3.11, 27.2], [-12.89, 4.67, 27.24], [-12.61, 5.93, 29.56], [-10.77, 1.89, 29.46], [-10.78, 0.45, 42.09], [-10.78, 3.49, 42.6], [-10.77, 3.48, 39.21], [-10.77, 0.44, 38.99], [-10.77, 0.47, 35.95], [-10.77, 3.52, 35.84], [-10.77, 3.64, 31.82], [-10.77, 0.6, 32.87], [-4.32, 0.45, 42.09], [-4.32, 3.49, 42.6], [-4.32, 3.48, 39.21], [-4.32, 0.44, 38.99], [-4.31, 0.4, 35.92], [-4.32, 3.44, 35.81], [-4.31, 2.99, 31.52], [-4.31, 0.06, 32.69], [-1.09, 3.49, 42.09], [-1.09, 0.45, 42.6], [-1.09, 0.44, 39.21], [-1.09, 3.48, 38.99], [-1.09, 3.5, 35.91], [-1.09, 0.45, 35.81], [-1.08, 0.46, 32.31], [-1.07, 3.5, 32.77], [-7.55, 3.49, 42.09], [-7.55, 0.45, 42.6], [-7.55, 0.44, 39.21], [-7.55, 3.48, 38.99], [-7.54, 3.5, 35.91], [-7.54, 0.45, 35.81], [-7.55, 0.46, 32.31], [-7.56, 3.5, 32.77]], "largest_force_eV_per_A": 0.04}, "notes_on_the_results": {"warnings": ["r²SCAN all but closes InAs's gap, so its edges are less sure.", "The Fermi level has reached r²SCAN's own conduction band, whose carriers hold it back, so the barriers are less sure. The edges are read just behind the relaxed atoms.", "A negative barrier's size isn't reliable, since the edges were corrected after the charge had settled, and the k-mesh misses the band's extremum. It means that there is little or no barrier, and that the other is about the gap.", "The joined cell has rearranged, moving an atom of Nd in NdTe by 1.2 Å, and another search could end elsewhere."]}, "run_times": ["structure search with the learned potential PET-MAD and D3 (98 atoms): 141 s on 16 vCPUs (AMD EPYC).", "r²SCAN+rVV10 potentials and edges of a bulk crystal in our DFT code (2 atoms): 4 s on 16 vCPUs (AMD EPYC).", "HSE06 band edges of a bulk crystal in our DFT code (2 atoms): 6 s on 16 vCPUs (AMD EPYC).", "r²SCAN+rVV10 relaxation of a slab in our DFT code, 3 runs (32 to 98 atoms): 69 to 541 s each on 16 vCPUs (AMD EPYC, Intel Xeon).", "r²SCAN+rVV10 single point of a slab in our DFT code, 3 runs (32 to 98 atoms): 50 to 508 s each on 16 vCPUs (Intel Xeon)."]}